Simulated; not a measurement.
{"formula": "Zr3Ti3SiAs2", "space_group": "P-62m", "property": "Bader charges", "method": {"name": "r²SCAN, with Bader's analysis of the density", "program": "our DFT code", "known_error": "In our tests on over 100 crystals, our DFT code's and VASP's mean charges of an element differed by 0.01 e in the median, and by about 0.3 e at most, in perchlorates, where our DFT code's match a calculation with all the electrons."}, "notes": ["A Bader charge is not an oxidation state: in a salt it's usually smaller, and in an alloy it also counts how the atoms share the space.", "Our own script averages the atoms' charges, and gives any maximum of the density on a bond between two like atoms of a non-metal or metalloid to those atoms.", "Electrons between the atoms, as in an electride, count as an atom's unless the density has a maximum there."], "values": {"mean_charges_e": {"Zr": 1.14, "Ti": 0.97, "Si": -2.4, "As": -1.98}, "mean_basin_volumes_Å3": {"Zr": 16.3, "Ti": 12.2, "Si": 23.5, "As": 24.7}}, "structure": {"cell": {"a": 6.959, "c": 3.779}, "sites": [["Zr", "3f", 0.4066, 0, 0], ["Ti", "3g", 0.7584, 0, 0.5], ["Si", "1a", 0, 0, 0], ["As", "2d", "1/3", "2/3", 0.5]], "relaxed_in": "r²SCAN", "starting_structure": "a guess, made by putting other elements into another crystal's structure, and relaxing or resizing it with learned potentials"}, "ground_state": {"method": "r²SCAN", "program": "our DFT code", "energy_above_hull_meV_per_atom": 0, "magnetic_order": "none"}, "run_times": {"this_property": ["Our DFT code, r²SCAN single point with Bader charges (9 atoms, 637 k-points): 43 s on 4 vCPUs (AMD EPYC)."]}}